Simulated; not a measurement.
{"property": "cleavage with guests", "host": "Al", "host_structure": "fcc", "plane": "(1 1 1)", "guest": "Ge on Al sites", "coverage": "3.63 per nm², which is 1 in 4 of the plane's own cells", "series": ["The cleavage of fcc Al on (1 1 1), with guests on Al sites, 1 in 4 cells", "The cleavage of fcc Al on (1 1 1), with Ge on Al sites"], "definition": "The guests lie in an ordered sheet at the cut. The work of separation is the energy to part the crystal at a cut, per unit area, and so is the sum of the two new faces' energies. The rigid one moves the two sides apart with no atom relaxed, and the traction is its slope with the opening. The relaxed work's change for each guest is the guest's energy on the new face less that in the crystal, which is the segregation energy in Rice and Wang's theory of embrittlement. A negative one weakens the crystal. The number of guests is fixed, as in a fast fracture, and every cell is neutral. The relaxed work takes them from their lowest form in the crystal to their lowest on a face, and the rigid one parts the crystal as it has relaxed around them. The rigid values are those of one cut. The cut one layer further along, or one that leaves the guests on the other half, can be weaker. Other defects of the same atoms in the crystal, such as an interstitial guest beside a vacancy, weren't searched, and may be lower. The z axis is the plane's normal, so a slab's upper face is (1 1 1).", "method": "r²SCAN in VASP 6.6.1 (a patched build), on 28 sites that are 16.1 Å thick, in a cell of 5.64 × 5.64 Å at 60°, with about 12.5 Å of vacuum once they're apart. The learned potential PET-MAD ranked the plane's cuts, of which r²SCAN's lowest was taken, and searched the clean faces for a reconstruction in this cell. It then relaxed the guest from the faces' outermost Al sites, and from each sort of Al site in the crystal, in 22 relaxations. r²SCAN relaxed the lowest forms, and every value and structure here is DFT's. In the crystal the plane's lattice and the cell's lean were held, and its height relaxed on the coarser mesh, so the traction at no opening isn't quite zero. The guest was given no moment of its own in its relaxations. Proposed forms in which a layer peels off, or a whole dense plane of a clean face slides onto other sites, were left out, since in a metastable crystal they begin another phase. The slab's middle, with 4 of its atoms, was held as in the crystal. The rest was relaxed on 48 k-points, and the energy is on 121 k-points, with Methfessel–Paxton smearing of 0.4 eV and, where its faces differ, a dipole correction. A relaxation had that only if the slab has a gap and its two vacuum levels differ by over 1 eV. The closed cell has the same points in the plane, and its cut was opened by lengthening its third vector, with fewer points along that as it opens, which can move the curve's tail by up to 3% of the work. All values are from plane waves to 600 eV and the PAW datasets Al and Ge_d_GW. Stresses were corrected for the basis's Pulay stress. The clean cells were run without spin. PBEsol, RPBE and r²SCAN+rVV10 repeated the key energies, and the traction at r²SCAN's peak, as single points on its structures, strained to their own lattices, but for r²SCAN+rVV10, which is on r²SCAN's. The other functionals had the starting moments of r²SCAN's magnetic states, and tried no others. Bader's charges are from critic2. Neighbours are listed out to 3.44 Å, or to 1.22 times the nearest one's distance if that is more, and gaps are those on the k-mesh. There is no spin–orbit coupling, zero-point motion or temperature.", "known_errors": "On the cases calculated so far, the main method missed its check against published measurements, most of them taken from abstracts or at second hand: against solutes' measured enthalpies of segregation to elements' surfaces, the sign was right in 63 of 69. The size was off by 85% (0.33 eV) at the median of 30, and typically 1.7 times the measured one, and the order was right in 87% of the pairs whose measurements differ by over 30%. In a few tests, a finer k-mesh, a thicker slab or single points in a second code, our DFT code, moved a guest's change in the relaxed work by about 0.01 eV, or under 1% of its cell's work. A harder search of 9 random cases moved none by over 0.01 eV. Those forms are included, but a face, or a guest on a site, may have a lower one too. The changes in the rigid work and the traction depend far more on the guest's form, and on how it lies to the cut: with N in AlN, two equally low forms give the first as 0.0 and −1.0 eV. ", "change_in_the_relaxed_work_eV_per_guest": {"r2SCAN": -0.43, "PBEsol": -0.3, "RPBE": -0.35, "r2SCAN+rVV10": -0.4}, "agreement_on_that_change": "The methods agree on the sign. They span 0.13 eV, or 35% of their mean size.", "change_in_the_relaxed_work_percent": {"r2SCAN": -13.1, "PBEsol": -8.8, "RPBE": -12.9, "r2SCAN+rVV10": -10.5}, "change_in_the_rigid_work_eV_per_guest": {"r2SCAN": -0.42, "PBEsol": -0.3, "RPBE": -0.34, "r2SCAN+rVV10": -0.39}, "change_in_the_peak_traction_percent": {"r2SCAN": -14.4, "PBEsol": -9.4, "RPBE": -12.3, "r2SCAN+rVV10": -13.4}, "agreement_on_the_traction's_change": "The methods agree on the sign. They span 5 percentage points, or 40% of their mean size.", "relaxed_work_of_separation_J_per_m2": {"with_guests": {"r2SCAN": 1.642, "PBEsol": 1.783, "RPBE": 1.318, "r2SCAN+rVV10": 1.973}, "clean": {"r2SCAN": 1.89, "PBEsol": 1.954, "RPBE": 1.514, "r2SCAN+rVV10": 2.2}}, "peak_traction_GPa": {"with_guests": {"r2SCAN": 11.7, "PBEsol": 11.0, "RPBE": 9.48, "r2SCAN+rVV10": 12.1}, "clean": {"r2SCAN": 13.6, "PBEsol": 12.1, "RPBE": 10.8, "r2SCAN+rVV10": 14.0}}, "cut": {"bonds_broken_in_the_cell": "12 Al–Al of 2.82 Å", "outermost_atoms": "4 Al on both faces", "gap_between_its_atomic_planes_ang": 2.3}, "perfect_crystal_r2SCAN": {"space_group": "Fm-3m (225)", "conventional_cell_to_which_the_indices_refer": {"a_ang": 3.988}, "atoms": [{"element": "Al", "neighbours_ang": "12 Al at 2.820", "bader_charge_e": 0.0}]}, "guest_in_the_crystal_r2SCAN": {"distance_from_the_cut's_middle_ang": 1.16, "neighbours_ang": "6 Al at 2.820, 6 Al at 2.836", "bader_charge_e": -1.37, "expansion_along_the_normal_on_the_coarser_mesh_ang": 0.0, "that_on_the_finer_mesh_estimated_from_its_remaining_stress_ang": 0.05, "starts_on_the_coarser_mesh": [{"start": "one of the search's", "ended": "as the one given"}], "structure": {"cell_ang": [[5.64, 0.0, 0.0], [2.82, 4.884, 0.0], [-2.82, -1.628, 16.117]], "atoms_ang": ["Al 1.410 0.814 1.142", "Al 2.819 1.628 3.454", "Al 4.230 2.442 5.757", "Al 5.640 3.256 8.057", "Al 7.050 4.070 10.366", "Al 8.455 4.881 12.648", "Al 2.815 3.259 1.166", "Al 4.230 4.071 3.454", "Al 5.640 4.885 5.758", "Al 7.050 5.699 8.057", "Al 8.459 6.513 10.360", "Al 9.870 7.333 12.648", "Al 11.280 8.141 14.966", "Al 4.230 0.808 1.166", "Al 5.641 1.628 3.454", "Al 7.050 2.442 5.758", "Al 8.460 3.256 8.057", "Al 9.870 4.070 10.360", "Al 11.285 4.881 12.648", "Al 12.690 5.699 14.966", "Al 5.645 3.259 1.166", "Al 7.050 4.070 3.448", "Al 8.460 4.885 5.758", "Al 9.870 5.699 8.058", "Al 11.281 6.513 10.360", "Al 12.690 7.327 12.673", "Al 14.100 8.141 14.966", "Ge 9.870 5.699 14.966"]}}, "guest_on_a_face_r2SCAN": {"face": "upper", "height_over_the_host's_outermost_atom_ang": 0.05, "neighbours_ang": "6 Al at 2.820, 3 Al at 2.871", "bader_charge_e": -1.12, "work_function_eV": 4.11, "starts_on_the_coarser_mesh": [{"start": "one of the search's", "ended": "as the one given"}], "structure": {"cell_ang": [[5.64, 0.0, 0.0], [2.82, 4.884, 0.0], [0.0, 0.0, 26.3]], "atoms_ang": ["Al 1.407 0.810 6.202", "Al 2.816 1.624 8.529", "Al 4.227 2.438 10.837", "Al 5.637 3.252 13.158", "Al 7.047 4.067 15.470", "Al 8.456 4.880 17.787", "Al 2.815 3.254 6.202", "Al 4.227 4.067 8.529", "Al 5.637 4.880 10.835", "Al 7.047 5.695 13.158", "Al 8.456 6.509 15.474", "Al 9.867 7.323 17.787", "Al 11.278 8.136 20.103", "Al 4.227 0.808 6.202", "Al 5.637 1.624 8.529", "Al 7.047 2.439 10.835", "Al 8.457 3.252 13.158", "Al 9.867 4.066 15.474", "Al 11.277 4.880 17.787", "Al 12.687 5.696 20.103", "Al 5.638 3.254 6.202", "Al 7.047 4.067 8.528", "Al 8.456 4.880 10.835", "Al 9.867 5.695 13.158", "Al 11.277 6.509 15.474", "Al 12.687 7.323 17.767", "Al 14.096 8.136 20.103", "Ge 9.867 5.695 20.152"]}}, "clean_slab_r2SCAN": {"work_function_eV": 4.08, "largest_move_from_the_crystal's_sites_ang": 0.04}, "rigid_opening_with_guests_r2SCAN": {"columns": ["opening_ang", "energy_J_per_m2", "traction_GPa"], "rows": ["0 | 0.0 | -0.71", "0.25 | 0.139 | 9.65", "0.45 | 0.36 | 11.7", "0.65 | 0.587 | 10.9", "0.9 | 0.832 | 8.77", "1.4 | 1.178 | 5.21", "2.2 | 1.457 | 2.27", "apart | 1.649 | –"]}, "rigid_opening_clean_r2SCAN": {"columns": ["opening_ang", "energy_J_per_m2", "traction_GPa"], "rows": ["0 | 0.0 | 0.33", "0.25 | 0.172 | 11.3", "0.45 | 0.427 | 13.6", "0.65 | 0.695 | 12.9", "0.9 | 0.986 | 10.3", "1.4 | 1.387 | 5.84", "2.2 | 1.692 | 2.41", "apart | 1.893 | –"]}, "run_times": ["r²SCAN relaxation of the crystal, in VASP (1 atoms): 97 s on 16 vCPUs (AMD EPYC).", "a search of cuts and their faces on the learned potential PET-MAD (7 atoms): 77 s on 16 vCPUs (AMD EPYC).", "r²SCAN relaxation of a slab, in VASP (7 atoms): 46 s on 16 vCPUs (AMD EPYC).", "r²SCAN relaxation of a slab, from a shake, in VASP (7 atoms): 198 s on 16 vCPUs (AMD EPYC).", "a search of faces in a wider cell on the learned potential PET-MAD (28 atoms): 206 s on 16 vCPUs (AMD EPYC).", "r²SCAN relaxation of a slab, in VASP, 2 runs (28 atoms): 111 to 236 s each on 32 vCPUs (AMD EPYC).", "r²SCAN relaxation of a slab, from a shake, in VASP (28 atoms): 769 s on 32 vCPUs (AMD EPYC).", "a search of a guest's sites on the learned potential PET-MAD (28 atoms): 63 s on 16 vCPUs (AMD EPYC).", "r²SCAN single point of the closed cell, in VASP, 3 runs (28 atoms): 97 to 370 s each on 32 vCPUs (AMD EPYC, Intel Xeon).", "r²SCAN single point of a slab, in VASP, 4 runs (28 atoms): 180 to 354 s each on 32 vCPUs (AMD EPYC).", "r²SCAN single point of a partly opened cut, in VASP, 12 runs (28 atoms): 197 to 345 s each on 32 vCPUs (AMD EPYC, Intel Xeon).", "PBEsol relaxation of the crystal, in VASP (1 atoms): 20 s on 16 vCPUs (AMD EPYC).", "PBEsol single point of the closed cell, in VASP, 2 runs (28 atoms): 128 to 165 s each on 32 vCPUs (AMD EPYC, Intel Xeon).", "PBEsol single point of a slab, in VASP, 4 runs (28 atoms): 73 to 129 s each on 32 vCPUs (AMD EPYC, Intel Xeon).", "PBEsol single point of a partly opened cut, in VASP, 2 runs (28 atoms): 100 to 192 s each on 32 vCPUs (AMD EPYC).", "RPBE relaxation of the crystal, in VASP (1 atoms): 23 s on 16 vCPUs (AMD EPYC).", "RPBE single point of the closed cell, in VASP, 2 runs (28 atoms): 101 to 153 s each on 32 vCPUs (AMD EPYC).", "RPBE single point of a slab, in VASP, 4 runs (28 atoms): 60 to 120 s each on 32 vCPUs (AMD EPYC).", "RPBE single point of a partly opened cut, in VASP, 2 runs (28 atoms): 104 to 137 s each on 32 vCPUs (AMD EPYC, Intel Xeon).", "r²SCAN+rVV10 single point of the closed cell, in VASP, 2 runs (28 atoms): 144 to 438 s each on 32 vCPUs (AMD EPYC, Intel Xeon).", "r²SCAN+rVV10 single point of a slab, in VASP, 4 runs (28 atoms): 183 to 390 s each on 32 vCPUs (AMD EPYC).", "r²SCAN+rVV10 single point of a partly opened cut, in VASP, 2 runs (28 atoms): 382 to 408 s each on 32 vCPUs (AMD EPYC).", "r²SCAN relaxation of the crystal with its guest, in VASP (28 atoms): 178 s on 32 vCPUs (AMD EPYC)."]}